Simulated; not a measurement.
{"material": "amorphous Si₆₄Mg₂₆Sc₁₀ oxynitride with 14% N", "family": "silicate, aluminate and oxynitride glasses", "design": {"Al": 0, "Mg": 26, "Sr": 0, "La": 0, "Y": 0, "Sc": 10, "Ta": 0, "Ti": 0, "nitrogen": 14}, "nominal_atomic_percent": {"Si": 24.81, "Mg": 10.08, "Sc": 3.88, "O": 52.66, "N": 8.57}, "method": "One small cell of this glass, which a learned potential quenched from the melt. r²SCAN in the DFT code relaxed the atoms without spin, in a cell whose volume the potential had set, and HSE06 was run on the result. A gap lies between a cell's highest filled and lowest empty levels at Γ, so tail and defect states count. The formation energy is from the elements' crystals and O₂ and N₂ molecules, with no correction. The quench is many orders of magnitude faster than any real melt's, and the glass has no hydrogen or pores, so a deposited film may be denser or lighter. This composition may crystallise, unmix or lose nitrogen when it is really melted.", "check_against_measurements": "None of these values has been checked against measurements.", "atoms_in_the_cell": {"Mg": 8, "N": 7, "O": 42, "Sc": 3, "Si": 20}, "shows_crystalline_order": false, "formation_energy_ev_per_atom": -2.686, "r2scan_gap_ev": 3.733, "hse06_gap_ev": 4.892, "relaxation": {"converged": true, "steps": 5, "energy_change_ev": -0.087, "largest_force_left_ev_per_angstrom": 0.045}, "structure_from_the_learned_potential": {"cubic_cell_side_angstrom": 10.105, "positions_angstrom": {"Mg": [[1.335, 1.282, 1.114], [2.519, 4.201, 3.538], [3.827, 4.355, 6.488], [5.076, 1.729, 6.018], [5.399, 5.882, 1.701], [2.378, 0.641, 3.598], [5.767, 3.292, 9.414], [7.092, 1.264, 1.506]], "N": [[2.472, 7.136, 7.087], [0.486, 7.097, 4.82], [9.993, 4.426, 4.051], [1.78, 2.325, 4.608], [5.488, 8.713, 3.494], [8.828, 7.364, 9.658], [5.708, 2.421, 2.425]], "O": [[3.088, 7.94, 4.592], [6.671, 1.466, 7.14], [4.981, 3.429, 4.957], [4.396, 7.526, 1.307], [5.007, 6.995, 8.379], [0.157, 5.836, 7.952], [2.94, 1.848, 2.141], [6.681, 1.632, 9.742], [5.317, 4.383, 7.785], [0.253, 8.188, 1.648], [2.538, 4.694, 8.158], [7.486, 5.862, 7.946], [0.837, 3.028, 0.168], [0.462, 2.859, 6.56], [9.075, 8.116, 6.947], [8.892, 2.241, 8.705], [8.651, 2.594, 1.32], [7.87, 0.108, 3.097], [5.033, 0.229, 1.287], [4.903, 8.407, 6.307], [7.558, 7.987, 1.877], [8.871, 4.643, 9.856], [2.016, 0.967, 9.41], [1.964, 6.713, 9.764], [6.653, 4.83, 3.193], [3.392, 9.178, 8.395], [8.181, 9.855, 8.676], [4.163, 2.607, 0.08], [3.989, 0.374, 4.913], [2.644, 5.32, 5.189], [7.976, 7.947, 4.528], [0.65, 9.022, 8.716], [9.727, 9.752, 4.966], [2.904, 9.26, 2.305], [9.05, 2.128, 4.293], [6.027, 5.194, 10.09], [0.446, 0.656, 2.685], [1.674, 5.895, 2.666], [1.672, 0.427, 6.82], [4.194, 4.65, 2.689], [9.164, 6.049, 2.29], [3.241, 2.442, 7.038]], "Sc": [[2.544, 2.932, 9.077], [2.145, 7.455, 1.446], [8.394, 4.016, 2.786]], "Si": [[4.424, 1.817, 1.509], [9.346, 3.096, 10.009], [7.57, 1.25, 8.44], [3.956, 7.909, 7.554], [0.236, 3.039, 4.911], [5.957, 5.687, 8.528], [1.931, 9.913, 8.314], [9.195, 8.627, 8.496], [8.873, 5.881, 8.804], [7.188, 8.674, 3.315], [2.157, 6.853, 5.41], [4.49, 8.964, 2.038], [9.351, 0.612, 3.72], [9.007, 7.429, 1.276], [9.375, 8.2, 5.368], [1.87, 1.957, 6.267], [4.399, 8.912, 4.847], [5.377, 3.762, 3.404], [0.277, 5.968, 3.497], [1.749, 6.102, 8.306]]}}, "structure_relaxed_by_dft": {"cubic_cell_side_angstrom": 10.105, "positions_angstrom": {"Mg": [[1.333, 1.311, 1.111], [2.525, 4.176, 3.539], [3.826, 4.351, 6.478], [5.102, 1.722, 6.002], [5.356, 5.875, 1.663], [2.399, 0.673, 3.594], [5.785, 3.302, 9.404], [7.092, 1.27, 1.51]], "N": [[2.476, 7.133, 7.087], [0.483, 7.078, 4.828], [9.975, 4.419, 4.06], [1.775, 2.341, 4.607], [5.487, 8.715, 3.483], [8.871, 7.354, 9.669], [5.719, 2.437, 2.413]], "O": [[3.08, 7.926, 4.591], [6.7, 1.447, 7.125], [4.946, 3.41, 4.939], [4.379, 7.53, 1.296], [4.996, 7.001, 8.392], [0.152, 5.818, 7.946], [2.945, 1.861, 2.119], [6.694, 1.632, 9.744], [5.322, 4.402, 7.777], [0.244, 8.209, 1.683], [2.524, 4.693, 8.148], [7.485, 5.872, 7.942], [0.842, 3.056, 0.166], [0.453, 2.849, 6.567], [9.095, 8.13, 6.959], [8.903, 2.221, 8.716], [8.655, 2.612, 1.319], [7.893, 0.083, 3.088], [5.018, 0.227, 1.272], [4.896, 8.406, 6.306], [7.558, 7.976, 1.875], [8.855, 4.635, 9.846], [2.024, 0.987, 9.41], [1.947, 6.686, 9.78], [6.649, 4.824, 3.215], [3.402, 9.194, 8.397], [8.185, 9.844, 8.711], [4.175, 2.635, 0.072], [3.996, 0.356, 4.905], [2.632, 5.31, 5.183], [7.974, 7.929, 4.534], [0.663, 9.043, 8.726], [9.742, 9.725, 4.949], [2.905, 9.257, 2.332], [9.031, 2.111, 4.314], [6.039, 5.201, 10.077], [0.449, 0.682, 2.683], [1.663, 5.892, 2.67], [1.671, 0.436, 6.819], [4.192, 4.648, 2.685], [9.161, 6.046, 2.297], [3.228, 2.452, 7.045]], "Sc": [[2.55, 2.959, 9.09], [2.134, 7.454, 1.452], [8.374, 4.02, 2.785]], "Si": [[4.432, 1.829, 1.5], [9.35, 3.094, 10.004], [7.571, 1.24, 8.443], [3.957, 7.917, 7.56], [0.219, 3.029, 4.921], [5.951, 5.695, 8.524], [1.946, 9.934, 8.311], [9.217, 8.634, 8.514], [8.87, 5.876, 8.796], [7.186, 8.658, 3.319], [2.159, 6.839, 5.414], [4.475, 8.968, 2.021], [9.362, 0.604, 3.72], [9.02, 7.434, 1.286], [9.378, 8.185, 5.369], [1.867, 1.967, 6.264], [4.386, 8.894, 4.844], [5.367, 3.767, 3.402], [0.275, 5.954, 3.507], [1.742, 6.097, 8.307]]}}, "run_times": ["a learned potential's quench at 7 K/ps in LAMMPS, 4 melts to a run, 4 runs (400 to 402 atoms): 4,708 to 4,793 s each on 4 vCPUs (AMD EPYC).", "a learned potential's quench of 6 small cells in LAMMPS (80 atoms): 289 s on 4 vCPUs (AMD EPYC).", "r²SCAN relaxation, 6 runs (80 atoms): 16 to 128 s each on 16 vCPUs (AMD EPYC).", "r²SCAN single point, 6 runs (80 atoms): 7 to 19 s each on 16 vCPUs (AMD EPYC).", "HSE06 single point, 6 runs (80 atoms): 12 to 20 s each on 16 vCPUs (AMD EPYC)."]}